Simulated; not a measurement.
{"series": "Mo clusters on bare rutile TiO₂(110)", "what_changes": "the number of atoms", "about": "These values are gathered from the members' own records, and the series may have further members that aren't given here. A pair of members is compared in the methods that have both. The methods disagree on it if two put it in opposite orders, each by more than any stated margin, and it's otherwise too close to tell if one is within that margin. Signs are counted likewise. A percentage is null where the mean size is within the margin. Agreement between methods doesn't show that they're right.", "quantities": [{"quantity": "binding of the last atom, against a lone adatom, in eV", "methods_and_checks": ["Slab DFT in our DFT code, on the lowest flat and heaped clusters that a search with learned potentials and DFT found. Each semilocal method relaxed those, and any hybrid's or VASP's values are single points. A positive binding is a gain. One that breaks or much stretches a bond of the slab counts as reacted, and is used only where no other was found, or where most clusters react. A cluster is heaped if an atom sits on top of others, or stands over 1.2 Å above one and clearly further from the slab, so an upright one counts. Any other is called flat, and can be tilted, puckered or even three-dimensional. Either may be a saddle. This method missed our own marks against measurements. In r²SCAN+rVV10, dimers' binding on metals had a median error of 47% (0.09 eV; always guessing the measured median gives 34%), too strong in 6 of 14, with the right sign in 10 of 11 changes over 0.1 eV. Lone atoms' binding, nearly all on metals, had a median error of 26% (0.53 eV; always guessing the measured median gives 15%), too strong in 21 of 26, with the right sign in 48 of 62 changes over 0.1 eV. Whether the flat cluster of six is the lower gave the observed wetting in 50 of 59 pairs, and wrongly said 'wets' in 9 and 'does not wet' in 0, while guessing that metals alone are wetted gets 50. No nitride, silica or passivated face was among these. The search can miss a form's lowest cluster, and the slab, its mesh or a sheet's cell can be too small. A search of twice the effort from another seed, on 25 random pairs whose surface mostly stays intact, ended over 0.1 eV lower for 8 of 129 structures and as much higher for 1 (by at most 1.2 eV, or 11% of that one's binding against free atoms). It found 6 forms that the first hadn't, and missed 3. With a denser mesh (and a metal one layer thicker) or a wider sheet, the binding per atom of 12 clusters of four against free atoms moved by at most 0.09 eV (2%). Heaped less flat moved by at most 0.11 eV (10% of its mean size), but for one case whose new search missed the lowest heap, by 2.0 eV."], "members": [{"member": "2 atoms", "note": "Its own record lists doubts.", "r²SCAN+rVV10": 1.49, "PBEsol": 2.04, "HSE06+D3(BJ)": 1.8}, {"member": "3 atoms", "note": "Its own record lists doubts.", "r²SCAN+rVV10": 1.48, "PBEsol": 2.06}, {"member": "4 atoms", "note": "Its own record lists doubts.", "r²SCAN+rVV10": 2.55, "PBEsol": 2.96, "rev-vdW-DF2": 2.52}, {"member": "5 atoms", "note": "Its flat form's atoms differ in height by 0.9 Å, so that form isn't a level layer. Its own record lists doubts.", "r²SCAN+rVV10": 2.28, "PBEsol": 3.07, "rev-vdW-DF2": 2.85}, {"member": "6 atoms", "note": "Its own record lists doubts.", "r²SCAN+rVV10": 1.66}]}, {"quantity": "energy per atom over the bulk metal, in eV", "methods_and_checks": ["Slab DFT in our DFT code, on the lowest flat and heaped clusters that a search with learned potentials and DFT found. Each semilocal method relaxed those, and any hybrid's or VASP's values are single points. A positive binding is a gain. One that breaks or much stretches a bond of the slab counts as reacted, and is used only where no other was found, or where most clusters react. A cluster is heaped if an atom sits on top of others, or stands over 1.2 Å above one and clearly further from the slab, so an upright one counts. Any other is called flat, and can be tilted, puckered or even three-dimensional. Either may be a saddle. This method missed our own marks against measurements. In r²SCAN+rVV10, dimers' binding on metals had a median error of 47% (0.09 eV; always guessing the measured median gives 34%), too strong in 6 of 14, with the right sign in 10 of 11 changes over 0.1 eV. Lone atoms' binding, nearly all on metals, had a median error of 26% (0.53 eV; always guessing the measured median gives 15%), too strong in 21 of 26, with the right sign in 48 of 62 changes over 0.1 eV. Whether the flat cluster of six is the lower gave the observed wetting in 50 of 59 pairs, and wrongly said 'wets' in 9 and 'does not wet' in 0, while guessing that metals alone are wetted gets 50. No nitride, silica or passivated face was among these. The search can miss a form's lowest cluster, and the slab, its mesh or a sheet's cell can be too small. A search of twice the effort from another seed, on 25 random pairs whose surface mostly stays intact, ended over 0.1 eV lower for 8 of 129 structures and as much higher for 1 (by at most 1.2 eV, or 11% of that one's binding against free atoms). It found 6 forms that the first hadn't, and missed 3. With a denser mesh (and a metal one layer thicker) or a wider sheet, the binding per atom of 12 clusters of four against free atoms moved by at most 0.09 eV (2%). Heaped less flat moved by at most 0.11 eV (10% of its mean size), but for one case whose new search missed the lowest heap, by 2.0 eV."], "members": [{"member": "2 atoms", "note": "Its own record lists doubts.", "r²SCAN+rVV10": 2.81, "PBEsol": 2.93, "rev-vdW-DF2": 2.81}, {"member": "3 atoms", "note": "Its own record lists doubts.", "r²SCAN+rVV10": 2.57, "PBEsol": 2.58, "rev-vdW-DF2": 2.44}, {"member": "4 atoms", "note": "Its own record lists doubts.", "r²SCAN+rVV10": 2.18, "PBEsol": 2.19, "rev-vdW-DF2": 2.13}, {"member": "5 atoms", "note": "Its flat form's atoms differ in height by 0.9 Å, so that form isn't a level layer. Its own record lists doubts.", "r²SCAN+rVV10": 2.0, "PBEsol": 1.92, "rev-vdW-DF2": 1.88}, {"member": "6 atoms", "note": "Its own record lists doubts.", "r²SCAN+rVV10": 1.98, "rev-vdW-DF2": 1.86}]}, {"quantity": "heaped less flat, for the whole cluster (positive if flat is lower), in eV", "methods_and_checks": ["Slab DFT in our DFT code, on the lowest flat and heaped clusters that a search with learned potentials and DFT found. Each semilocal method relaxed those, and any hybrid's or VASP's values are single points. A positive binding is a gain. One that breaks or much stretches a bond of the slab counts as reacted, and is used only where no other was found, or where most clusters react. A cluster is heaped if an atom sits on top of others, or stands over 1.2 Å above one and clearly further from the slab, so an upright one counts. Any other is called flat, and can be tilted, puckered or even three-dimensional. Either may be a saddle. This method missed our own marks against measurements. In r²SCAN+rVV10, dimers' binding on metals had a median error of 47% (0.09 eV; always guessing the measured median gives 34%), too strong in 6 of 14, with the right sign in 10 of 11 changes over 0.1 eV. Lone atoms' binding, nearly all on metals, had a median error of 26% (0.53 eV; always guessing the measured median gives 15%), too strong in 21 of 26, with the right sign in 48 of 62 changes over 0.1 eV. Whether the flat cluster of six is the lower gave the observed wetting in 50 of 59 pairs, and wrongly said 'wets' in 9 and 'does not wet' in 0, while guessing that metals alone are wetted gets 50. No nitride, silica or passivated face was among these. The search can miss a form's lowest cluster, and the slab, its mesh or a sheet's cell can be too small. A search of twice the effort from another seed, on 25 random pairs whose surface mostly stays intact, ended over 0.1 eV lower for 8 of 129 structures and as much higher for 1 (by at most 1.2 eV, or 11% of that one's binding against free atoms). It found 6 forms that the first hadn't, and missed 3. With a denser mesh (and a metal one layer thicker) or a wider sheet, the binding per atom of 12 clusters of four against free atoms moved by at most 0.09 eV (2%). Heaped less flat moved by at most 0.11 eV (10% of its mean size), but for one case whose new search missed the lowest heap, by 2.0 eV."], "members": [{"member": "3 atoms", "note": "Its own record lists doubts.", "r²SCAN+rVV10": 0.07, "PBEsol": -0.01, "rev-vdW-DF2": -0.19}, {"member": "4 atoms", "note": "Its own record lists doubts.", "r²SCAN+rVV10": 0.54, "PBEsol": 0.4, "rev-vdW-DF2": 0.2, "HSE06+D3(BJ)": 0.4}, {"member": "5 atoms", "note": "Its flat form's atoms differ in height by 0.9 Å, so that form isn't a level layer. Its own record lists doubts.", "r²SCAN+rVV10": -1.55, "PBEsol": -1.65, "rev-vdW-DF2": -1.57}, {"member": "6 atoms", "note": "Its own record lists doubts.", "r²SCAN+rVV10": -1.3, "PBEsol": -1.32, "rev-vdW-DF2": -1.44, "HSE06+D3(BJ)": -1.03}], "agreement": {"margin": 0.05, "all methods": {"on_each_member's_sign": {"agree": 3, "disagree": 1}, "on_each_pair's_order": {"agree": 6, "disagree": 0}}, "PBEsol against r²SCAN+rVV10": {"on_each_member's_sign": {"agree": 3, "disagree": 0, "too_close_to_tell": 1}, "on_each_pair's_order": {"agree": 6, "disagree": 0}, "mean_difference": -0.085, "mean_absolute_difference_as_percent_of_the_mean_size": 9.8, "mean_absolute_difference_in_changes_between_members_as_percent_of_their_mean_size": 5.0}, "rev-vdW-DF2 against r²SCAN+rVV10": {"on_each_member's_sign": {"agree": 3, "disagree": 1}, "on_each_pair's_order": {"agree": 6, "disagree": 0}, "mean_difference": -0.19, "mean_absolute_difference_as_percent_of_the_mean_size": 22.0, "mean_absolute_difference_in_changes_between_members_as_percent_of_their_mean_size": 14.1}, "HSE06+D3(BJ) against r²SCAN+rVV10": {"on_each_member's_sign": {"agree": 2, "disagree": 0}, "on_each_pair's_order": {"agree": 1, "disagree": 0}, "mean_difference": 0.065, "mean_absolute_difference_as_percent_of_the_mean_size": 22.3, "mean_absolute_difference_in_changes_between_members_as_percent_of_their_mean_size": 22.3}}}]}